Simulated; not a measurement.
{"series": "Adsorption of the methylchlorosilanes on Si(100)-(2×1), with one F on each dimer atom", "what_changes": "the number of Cl", "about": "These values are gathered from the members' own records, and the series may have further members that aren't given here. A pair of members is compared in the methods that have both. The methods disagree on it if two put it in opposite orders, each by more than any stated margin, and it's otherwise too close to tell if one is within that margin. Signs are counted likewise. A percentage is null where the mean size is within the margin. Agreement between methods doesn't show that they're right.", "quantities": [{"quantity": "adsorption energy, in eV", "methods_and_checks": ["Plane-wave PAW DFT, with one adsorbate in a periodic slab's cell. A learned potential proposed the poses, r²SCAN+rVV10 relaxed the best, and the other functionals took its lowest structure, which they relaxed again on metals and left as it was elsewhere, so another form may be lower in them. Each value is for the lowest structure found in which the adsorbate stays whole, counted from the clean slab and the free adsorbate, and is negative for binding. A member that reacted in every start, or in effect in its lowest structure, is missing. Reactions weren't searched for and no barrier was calculated, so a member with no remark on a lower product may be only metastable too. Members can also differ in their cell, as each one's coverage shows, and unlike surfaces in their slab's thickness and in how fully they're ended."], "members": [{"member": "SiMe4", "note": "0.8 per nm²; no bond to the surface; its class is unchecked against measurements", "r²SCAN+rVV10": -0.3, "rev-vdW-DF2": -0.25, "RPBE-D3": -0.25, "HSE06-D3": -0.31, "ωB97M-V": -0.32}, {"member": "SiMe3Cl", "note": "0.8 per nm²; no bond to the surface; its class is unchecked against measurements", "r²SCAN+rVV10": -0.51, "rev-vdW-DF2": -0.45, "RPBE-D3": -0.33, "HSE06-D3": -0.54, "ωB97M-V": -0.6}, {"member": "SiCl4", "note": "0.8 per nm²; no bond to the surface; its class is unchecked against measurements", "r²SCAN+rVV10": -0.33, "rev-vdW-DF2": -0.24, "RPBE-D3": -0.14, "HSE06-D3": -0.36, "ωB97M-V": -0.37}], "agreement": {"margin": 0.05, "all methods": {"on_each_member's_sign": {"agree": 3, "disagree": 0}, "on_each_pair's_order": {"agree": 2, "disagree": 0, "too_close_to_tell": 1}}, "rev-vdW-DF2 against r²SCAN+rVV10": {"on_each_member's_sign": {"agree": 3, "disagree": 0}, "on_each_pair's_order": {"agree": 2, "disagree": 0, "too_close_to_tell": 1}, "mean_difference": 0.0667, "mean_absolute_difference_as_percent_of_the_mean_size": 17.5, "mean_absolute_difference_in_changes_between_members_as_percent_of_their_mean_size": 19.0}, "RPBE-D3 against r²SCAN+rVV10": {"on_each_member's_sign": {"agree": 3, "disagree": 0}, "on_each_pair's_order": {"agree": 2, "disagree": 0, "too_close_to_tell": 1}, "mean_difference": 0.14, "mean_absolute_difference_as_percent_of_the_mean_size": 36.8, "mean_absolute_difference_in_changes_between_members_as_percent_of_their_mean_size": 66.7}, "HSE06-D3 against r²SCAN+rVV10": {"on_each_member's_sign": {"agree": 3, "disagree": 0}, "on_each_pair's_order": {"agree": 2, "disagree": 0, "too_close_to_tell": 1}, "mean_difference": -0.0233, "mean_absolute_difference_as_percent_of_the_mean_size": 6.1, "mean_absolute_difference_in_changes_between_members_as_percent_of_their_mean_size": 9.5}, "ωB97M-V against r²SCAN+rVV10": {"on_each_member's_sign": {"agree": 3, "disagree": 0}, "on_each_pair's_order": {"agree": 2, "disagree": 0, "too_close_to_tell": 1}, "mean_difference": -0.05, "mean_absolute_difference_as_percent_of_the_mean_size": 13.2, "mean_absolute_difference_in_changes_between_members_as_percent_of_their_mean_size": 33.3}}}]}